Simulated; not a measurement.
{"material": "Pm-3m TmIn₃(100) on Pnma SrCO₃(101)", "family": "metals on semiconductors and insulators", "design": {"substrate": "SrCO3", "film": "TmIn3", "fit": 1}, "method": "One abrupt interface between two stoichiometric slabs in vacuum, at 0 K, with the film strained to the substrate. Indices are on the axes of each space group's standard setting. Each crystal was relaxed beforehand in r²SCAN+rVV10 in VASP. The learned potential PET-MAD ranked its faces and endings, and with D3 chose the arrangement, and but for magnetic metals and some other magnets set the film's thinning and inner displacements and each slab's far face, which DFT holds as they are. r²SCAN+rVV10 in our DFT code (PAW, 480 eV, dipole correction) relaxed up to 6 Å on each side of the interface, and the same atoms of each slab alone, for up to three pairs of endings. The values are those of the pair with the highest work of separation less the cost of its two cuts, which is the potential's less what the bare slabs gain in DFT. Band edges are those of the unstrained bulk crystals in HSE06, plus any spin–orbit shift from r²SCAN in VASP, lined up by the atoms' potentials in each slab's middle, and followed to the interface along any field there.", "check_against_measurements": {"summary": "The barriers were compared with published measurements on 249 pairs, whatever face was measured and with a pair's two barriers related by its measured gap, and were 0.45 eV off for electrons and 0.53 for holes (root mean square), with the largest misses on wide gaps. Their differences between two substrates under one metal beat predicting none, though for electrons only narrowly without the gaps of over 5 eV, but those between two metals on one substrate didn't: they were 0.44 eV off against 0.38, though 70% of those measured at 0.2 eV or more had the right sign. The works were compared with those of 62 pairs, mostly from liquid drops on ceramics or glass and then raised by 28% (the median by which the solid metals' calculated surface energies exceed their liquids' measured surface tensions), and were 0.76 J/m² too high on average, most of all on nitrides, SiC and diamond, and their differences were worse than predicting none (1.04 against 0.54 J/m²). The dipole is unchecked. Where two metals' barriers were calculated to differ by 0.65 eV or more, the measured difference was typically a third of that, so a ranking of metals is the calculation's, and may not hold in real contacts. The 25 electron barriers that were calculated at 0.6 eV or less, with 1.5 eV or more for holes, were 0.5 eV too low on average. About a fifth of the library was added after this comparison: most of its magnets, ordered alloys and semimetals, every crystal of over 24 atoms, and those with Pr, Nd or a noble gas. Eleven electron barriers with those metals, seven of them Cr's, were then 0.77 eV off, or 0.43 without Cr on BN, which was 2.2 eV too low. Three more were stopped unfinished.", "properties": {"electron barrier": {"bar": "missed, with an error in a change of substrate of 0.63 eV, against a bar of 0.40 and 1.31 for predicting no change", "least_change_taken_as_resolved": "0.65 eV"}, "hole barrier": {"bar": "missed, with an error in a change of substrate of 0.80 eV, against a bar of 0.40 and 1.71 for predicting no change", "least_change_taken_as_resolved": "0.8 eV"}}, "failed": {"a barrier's change between two metals on one substrate": "an error of 0.44 eV, against a bar of 0.40 and 0.38 for predicting no change", "work of separation": "an error in a change of 1.04 J/m², against a bar of 0.45 and 0.54 for predicting no change"}}, "known_limit": "Against measurements of liquid metals on crystals with a gap, this method's works of separation did worse than predicting no change. They are those of ideal, clean faces, and can be many times the measured ones, above all on diamond, SiC and nitrides. Where our DFT code holds a lanthanide's 4f shell in the core, it uses pslibrary's PAW files with an added f projector. That projector was set by agreement with VASP, so a repeat in VASP isn't wholly independent.", "warnings": ["The 4f electrons of Tm are held in the core, as for a trivalent atom, by pslibrary's PAW files with an added f projector that was set by agreement with VASP.", "Nothing tests how far the two crystals would react in time, or whether this interface could be grown. Other faces, endings or oxygen contents can give very different values."], "caution": "Some of these results are doubtful; see the notes after them.", "substrate": {"formula": "SrCO3", "space_group": "Pnma", "lattice_lengths_A": [5.914, 5.107, 8.407], "face": "(101)", "cells_in_the_ending": 1, "outer_planes_before_relaxing": "O₂, SrC at 0.3 Å, SrO₃ at 1.0 Å, C at 1.2 Å", "on_the_relaxed_bare_face": "each element's outermost atom lies at a depth of 0.0 Å for O, 0.3 Å for C and 0.5 Å for Sr", "hse06_gap_eV": 6.4, "r2scan_rvv10_gap_without_spin_orbit_coupling_eV": 5.05, "spin_orbit_coupling_included": true, "bare_ionisation_energy_eV": 6.77, "bare_electron_affinity_eV": 0.37}, "film": {"formula": "TmIn3", "space_group": "Pm-3m", "lattice_lengths_A": [4.554, 4.554, 4.554], "face": "(100)", "cells_in_the_ending": 1, "outer_planes_before_relaxing": "TmIn, In₂ at 2.3 Å", "on_the_relaxed_bare_face": "each element's outermost atom lies at a depth of 0.0 Å for In and 0.2 Å for Tm", "note": "The lattice lengths are the unstrained crystal's, and the bare levels the strained film's.", "bare_work_function_eV": 3.69}, "fit": "5 cells of TmIn₃(100) on 2 of SrCO₃(101), with [02-1] along [010], in 105.0 Å² and 220 atoms; the film is strained by +0.9% and +0.3% in the plane and −0.5% along its normal", "values": {"electron_barrier_eV": 1.18, "hole_barrier_eV": 5.22, "work_of_separation_J_per_m2": 0.65, "shortest_distance_across_A": 2.23, "interface_dipole_eV": 2.14}, "standard_errors": {}, "definitions": {"electron_barrier_eV": "The substrate's conduction edge less the Fermi level.", "hole_barrier_eV": "The Fermi level less the substrate's valence edge.", "work_of_separation_J_per_m2": "The energy to part the interface into two relaxed slabs, with the film still strained.", "shortest_distance_across_A": "The shortest distance between an atom of the substrate and one of the film.", "interface_dipole_eV": "How far joining raises the film's levels against the substrate's, from where a common vacuum level puts them."}, "search": ["the learned potential PET-MAD, with D3's dispersion, relaxed 32 placings of 2 pairs of endings, and has a work of separation of 0.82 J/m² for this one", "SrCO₃ ends, before relaxing and in one cell of its face, in O₂, SrC at 0.3 Å, SrO₃ at 1.0 Å, C at 1.2 Å", "TmIn₃ ends, before relaxing and in one cell of its face, in TmIn, In₂ at 2.3 Å", "the potential has no spin, and was given Y in place of Tm"], "other_endings": ["in the same DFT with TmIn₃ ending in In₂, TmIn at 2.3 Å, which ranks 0.27 J/m² behind: electron barrier 3.05 eV, hole barrier 3.35 eV, dipole +0.92 eV and work of separation 0.38 J/m², with a bare work function of 4.34 eV for TmIn₃ and In–O nearest across (its joined cell's furthest atom, of In, moved 0.28 Å)"], "bonding": "shortest distance across 2.23 Å (Tm–O, the film's atom first); contacts within 1.17 times their covalent radii and 0.7 Å of both atoms' shortest: Tm–O 4.8 per nm² at 2.23–2.56 Å, Tm–C 1.0 per nm² at 2.81 Å, In–Sr 3.8 per nm² at 3.35–3.80 Å, Tm–Sr 1.0 per nm² at 4.09 Å", "structure": {"cell_A": [[10.215, 0.0, 0.0], [0.0, 10.279, 0.0], [0.0, 0.0, 46.08]], "symbols": "O O Sr C O O O Sr C O O C Sr O O O C Sr O O O O Sr C O O O Sr C O O C Sr O O O C Sr O O O O Sr C O O O Sr C O O C Sr O O O C Sr O O O O Sr C O O O Sr C O O C Sr O O O C Sr O O O O Sr C O O O Sr C O O C Sr O O O C Sr O O O O Sr C O O O Sr C O O C Sr O O O C Sr O O O O Sr C O O O Sr C O O C Sr O O O C Sr O O O O Sr C O O O Sr C O O C Sr O O O C Sr O O In In Tm In In In Tm In In In Tm In In In Tm In In In Tm In In In Tm In In In Tm In In In Tm In In In Tm In In In Tm In In In Tm In In In Tm In In In Tm In In In Tm In In In Tm In", "substrate_atoms": 160, "positions_from_the_learned_potential_A": [[4.95, 10.05, 6.78], [2.7, 10.06, 6.78], [1.27, 1.91, 7.26], [3.82, 0.29, 7.1], [0.16, 4.2, 7.61], [2.38, 4.18, 7.63], [3.83, 1.42, 7.76], [1.27, 8.33, 7.92], [1.28, 4.77, 7.88], [3.83, 7.77, 8.62], [1.28, 5.93, 8.49], [3.83, 8.76, 9.42], [3.83, 5.32, 9.4], [1.28, 1.89, 9.7], [4.94, 9.29, 9.81], [2.72, 9.29, 9.8], [1.28, 3.01, 10.33], [3.83, 1.37, 10.36], [0.16, 3.55, 10.67], [2.39, 3.55, 10.68], [4.94, 6.63, 11.56], [2.72, 6.63, 11.56], [1.28, 8.81, 11.89], [3.83, 7.15, 11.94], [0.16, 0.88, 12.43], [2.4, 0.88, 12.43], [3.83, 8.24, 12.63], [1.28, 4.82, 12.7], [1.28, 1.41, 12.8], [3.83, 4.31, 13.48], [1.28, 2.43, 13.59], [3.83, 5.33, 14.27], [3.83, 1.92, 14.38], [1.28, 8.77, 14.44], [4.95, 5.86, 14.65], [2.71, 5.86, 14.65], [1.28, 9.86, 15.13], [3.83, 8.21, 15.18], [0.16, 0.12, 15.51], [2.4, 0.12, 15.51], [4.95, 3.22, 16.4], [2.71, 3.22, 16.4], [1.28, 5.4, 16.73], [3.83, 3.75, 16.78], [0.16, 7.75, 17.26], [2.4, 7.75, 17.26], [3.83, 4.84, 17.47], [1.28, 1.41, 17.54], [1.28, 8.28, 17.64], [3.83, 0.91, 18.32], [1.28, 9.3, 18.43], [3.83, 1.93, 19.11], [3.83, 8.79, 19.21], [1.28, 5.37, 19.28], [4.95, 2.46, 19.48], [2.71, 2.46, 19.48], [1.27, 6.44, 19.99], [3.82, 4.8, 19.97], [0.16, 6.97, 20.38], [2.39, 6.96, 20.38], [4.94, 9.99, 21.5], [2.74, 10.14, 21.2], [1.28, 2.06, 21.47], [3.83, 0.34, 21.67], [0.11, 4.43, 22.14], [2.33, 4.38, 22.28], [3.84, 1.47, 22.28], [1.31, 8.35, 22.29], [1.2, 4.94, 22.56], [3.88, 7.56, 23.39], [1.18, 5.99, 23.32], [3.74, 8.51, 24.23], [3.83, 5.21, 24.11], [1.38, 1.9, 24.06], [4.63, 8.68, 25.18], [2.79, 9.35, 24.12], [1.41, 2.89, 24.87], [3.98, 1.14, 24.71], [0.43, 3.69, 24.98], [2.48, 3.01, 25.62], [10.06, 10.05, 6.78], [7.81, 10.06, 6.78], [6.38, 1.91, 7.26], [8.93, 0.29, 7.1], [5.27, 4.2, 7.61], [7.49, 4.18, 7.63], [8.93, 1.42, 7.76], [6.38, 8.33, 7.92], [6.38, 4.77, 7.88], [8.94, 7.77, 8.62], [6.39, 5.93, 8.49], [8.94, 8.76, 9.42], [8.94, 5.32, 9.4], [6.38, 1.89, 9.7], [10.05, 9.29, 9.81], [7.82, 9.29, 9.8], [6.39, 3.01, 10.33], [8.94, 1.37, 10.36], [5.27, 3.55, 10.67], [7.5, 3.55, 10.68], [10.05, 6.63, 11.56], [7.82, 6.63, 11.56], [6.38, 8.81, 11.89], [8.94, 7.15, 11.94], [5.27, 0.88, 12.43], [7.5, 0.88, 12.43], [8.94, 8.24, 12.63], [6.38, 4.82, 12.7], [6.38, 1.41, 12.8], [8.94, 4.31, 13.48], [6.38, 2.43, 13.59], [8.94, 5.33, 14.27], [8.94, 1.92, 14.38], [6.38, 8.77, 14.44], [10.06, 5.86, 14.65], [7.82, 5.86, 14.65], [6.38, 9.86, 15.13], [8.94, 8.21, 15.18], [5.27, 0.12, 15.51], [7.5, 0.12, 15.51], [10.06, 3.22, 16.4], [7.82, 3.22, 16.4], [6.38, 5.4, 16.73], [8.94, 3.75, 16.78], [5.27, 7.75, 17.26], [7.5, 7.75, 17.26], [8.94, 4.84, 17.47], [6.38, 1.41, 17.54], [6.38, 8.28, 17.64], [8.94, 0.91, 18.32], [6.38, 9.3, 18.43], [8.94, 1.93, 19.11], [8.94, 8.79, 19.21], [6.38, 5.37, 19.28], [10.06, 2.46, 19.48], [7.82, 2.46, 19.48], [6.38, 6.41, 20.02], [8.94, 4.8, 19.96], [5.26, 6.94, 20.41], [7.49, 6.93, 20.45], [10.06, 10.09, 21.19], [7.84, 9.96, 21.46], [6.4, 1.96, 21.46], [8.95, 0.3, 21.63], [5.24, 4.25, 22.17], [7.48, 4.27, 22.18], [8.95, 1.47, 22.19], [6.34, 8.13, 22.4], [6.36, 4.77, 22.55], [8.36, 7.88, 24.0], [6.34, 5.77, 23.37], [8.89, 8.94, 24.49], [8.87, 5.42, 24.06], [6.47, 1.89, 24.07], [9.98, 9.42, 24.06], [8.25, 9.62, 25.42], [6.43, 2.93, 24.8], [9.15, 1.56, 24.59], [5.32, 3.42, 25.22], [7.52, 3.51, 25.21], [5.44, 6.07, 39.3], [2.37, 7.1, 39.3], [4.41, 8.13, 36.83], [3.39, 5.05, 36.96], [5.44, 6.08, 34.57], [2.37, 7.1, 34.57], [4.43, 8.14, 32.29], [3.4, 5.09, 32.27], [5.49, 6.1, 29.89], [2.43, 7.21, 29.92], [4.52, 8.24, 27.4], [3.46, 5.26, 27.76], [7.48, 1.96, 39.3], [4.41, 2.99, 39.3], [6.45, 4.02, 36.83], [5.43, 0.94, 36.96], [7.48, 1.96, 34.57], [4.41, 2.99, 34.57], [6.45, 4.02, 32.31], [5.42, 0.93, 32.24], [7.42, 1.96, 29.97], [4.46, 3.09, 29.94], [6.44, 3.98, 27.4], [5.38, 0.97, 27.87], [1.35, 4.02, 39.3], [8.5, 5.05, 39.3], [0.33, 6.07, 36.83], [9.52, 2.99, 36.96], [1.35, 4.02, 34.57], [8.5, 5.05, 34.57], [0.33, 6.08, 32.25], [9.51, 2.97, 32.28], [1.34, 4.04, 30.04], [8.42, 5.0, 29.94], [0.38, 6.0, 27.82], [9.45, 2.84, 27.9], [3.39, 10.19, 39.3], [0.33, 0.93, 39.3], [2.37, 1.96, 36.83], [1.35, 9.16, 36.96], [3.39, 10.19, 34.57], [0.33, 0.94, 34.57], [2.39, 1.98, 32.26], [1.35, 9.16, 32.3], [3.36, 10.16, 29.92], [0.33, 0.83, 29.96], [2.33, 2.15, 27.79], [1.36, 9.2, 27.52], [9.52, 8.13, 39.3], [6.46, 9.16, 39.3], [8.5, 10.19, 36.83], [7.47, 7.1, 36.96], [9.52, 8.13, 34.57], [6.46, 9.16, 34.57], [8.48, 10.16, 32.27], [7.48, 7.09, 32.27], [9.53, 8.11, 29.92], [6.42, 9.1, 29.94], [8.4, 10.02, 27.63], [7.57, 6.92, 27.58]], "relaxed_positions_A": [[4.95, 10.05, 6.78], [2.7, 10.06, 6.78], [1.27, 1.91, 7.26], [3.82, 0.29, 7.1], [0.16, 4.2, 7.61], [2.38, 4.18, 7.63], [3.83, 1.42, 7.76], [1.27, 8.33, 7.92], [1.28, 4.77, 7.88], [3.83, 7.77, 8.62], [1.28, 5.93, 8.49], [3.83, 8.76, 9.42], [3.83, 5.32, 9.4], [1.28, 1.89, 9.7], [4.94, 9.29, 9.81], [2.72, 9.29, 9.8], [1.28, 3.01, 10.33], [3.83, 1.37, 10.36], [0.16, 3.55, 10.67], [2.39, 3.55, 10.68], [4.94, 6.63, 11.56], [2.72, 6.63, 11.56], [1.28, 8.81, 11.89], [3.83, 7.15, 11.94], [0.16, 0.88, 12.43], [2.4, 0.88, 12.43], [3.83, 8.24, 12.63], [1.28, 4.82, 12.7], [1.28, 1.41, 12.8], [3.83, 4.31, 13.48], [1.28, 2.43, 13.59], [3.83, 5.33, 14.27], [3.83, 1.92, 14.38], [1.28, 8.77, 14.44], [4.95, 5.86, 14.65], [2.71, 5.86, 14.65], [1.28, 9.86, 15.13], [3.83, 8.21, 15.18], [0.16, 0.12, 15.51], [2.4, 0.12, 15.51], [4.95, 3.22, 16.4], [2.71, 3.22, 16.4], [1.28, 5.4, 16.73], [3.83, 3.75, 16.78], [0.16, 7.75, 17.26], [2.4, 7.75, 17.26], [3.83, 4.84, 17.47], [1.28, 1.41, 17.54], [1.28, 8.28, 17.64], [3.83, 0.91, 18.32], [1.28, 9.3, 18.43], [3.83, 1.93, 19.11], [3.83, 8.79, 19.21], [1.28, 5.37, 19.28], [4.95, 2.46, 19.48], [2.71, 2.46, 19.48], [1.27, 6.46, 19.97], [3.81, 4.8, 20.08], [0.15, 6.99, 20.33], [2.38, 6.99, 20.34], [4.94, 9.96, 21.44], [2.74, 10.13, 21.15], [1.29, 2.04, 21.53], [3.83, 0.32, 21.63], [0.13, 4.42, 22.06], [2.35, 4.38, 22.26], [3.85, 1.45, 22.25], [1.3, 8.35, 22.35], [1.21, 4.94, 22.52], [3.9, 7.5, 23.35], [1.15, 5.99, 23.26], [3.76, 8.48, 24.18], [3.8, 5.18, 24.24], [1.41, 1.79, 24.01], [4.61, 8.64, 25.15], [2.85, 9.35, 24.0], [1.42, 2.81, 24.8], [3.96, 1.09, 24.77], [0.46, 3.64, 24.79], [2.44, 2.93, 25.6], [10.06, 10.05, 6.78], [7.81, 10.06, 6.78], [6.38, 1.91, 7.26], [8.93, 0.29, 7.1], [5.27, 4.2, 7.61], [7.49, 4.18, 7.63], [8.93, 1.42, 7.76], [6.38, 8.33, 7.92], [6.38, 4.77, 7.88], [8.94, 7.77, 8.62], [6.39, 5.93, 8.49], [8.94, 8.76, 9.42], [8.94, 5.32, 9.4], [6.38, 1.89, 9.7], [10.05, 9.29, 9.81], [7.82, 9.29, 9.8], [6.39, 3.01, 10.33], [8.94, 1.37, 10.36], [5.27, 3.55, 10.67], [7.5, 3.55, 10.68], [10.05, 6.63, 11.56], [7.82, 6.63, 11.56], [6.38, 8.81, 11.89], [8.94, 7.15, 11.94], [5.27, 0.88, 12.43], [7.5, 0.88, 12.43], [8.94, 8.24, 12.63], [6.38, 4.82, 12.7], [6.38, 1.41, 12.8], [8.94, 4.31, 13.48], [6.38, 2.43, 13.59], [8.94, 5.33, 14.27], [8.94, 1.92, 14.38], [6.38, 8.77, 14.44], [10.06, 5.86, 14.65], [7.82, 5.86, 14.65], [6.38, 9.86, 15.13], [8.94, 8.21, 15.18], [5.27, 0.12, 15.51], [7.5, 0.12, 15.51], [10.06, 3.22, 16.4], [7.82, 3.22, 16.4], [6.38, 5.4, 16.73], [8.94, 3.75, 16.78], [5.27, 7.75, 17.26], [7.5, 7.75, 17.26], [8.94, 4.84, 17.47], [6.38, 1.41, 17.54], [6.38, 8.28, 17.64], [8.94, 0.91, 18.32], [6.38, 9.3, 18.43], [8.94, 1.93, 19.11], [8.94, 8.79, 19.21], [6.38, 5.37, 19.28], [10.06, 2.46, 19.48], [7.82, 2.46, 19.48], [6.38, 6.43, 20.01], [8.93, 4.79, 20.04], [5.26, 6.95, 20.39], [7.48, 6.95, 20.42], [10.06, 10.1, 21.13], [7.85, 9.96, 21.41], [6.4, 1.94, 21.52], [8.96, 0.31, 21.59], [5.25, 4.25, 22.16], [7.49, 4.26, 22.14], [8.96, 1.46, 22.15], [6.34, 8.12, 22.5], [6.37, 4.77, 22.54], [8.38, 7.87, 23.97], [6.37, 5.76, 23.36], [8.89, 8.95, 24.45], [8.89, 5.42, 24.21], [6.47, 1.86, 24.04], [9.92, 9.48, 23.94], [8.3, 9.59, 25.43], [6.41, 2.91, 24.77], [9.12, 1.55, 24.62], [5.29, 3.38, 25.18], [7.49, 3.49, 25.19], [5.46, 6.09, 39.15], [2.4, 7.11, 39.15], [4.44, 8.14, 36.69], [3.41, 5.06, 36.81], [5.46, 6.09, 34.43], [2.4, 7.12, 34.43], [4.46, 8.15, 32.19], [3.43, 5.1, 32.17], [5.51, 6.1, 29.83], [2.47, 7.22, 29.86], [4.54, 8.25, 27.39], [3.49, 5.27, 27.7], [7.5, 1.98, 39.15], [4.44, 3.0, 39.15], [6.48, 4.03, 36.69], [5.46, 0.95, 36.81], [7.5, 1.98, 34.43], [4.44, 3.01, 34.43], [6.47, 4.03, 32.19], [5.45, 0.94, 32.16], [7.48, 1.97, 29.88], [4.48, 3.06, 29.87], [6.47, 3.93, 27.38], [5.47, 0.95, 27.77], [1.38, 4.03, 39.15], [8.53, 5.06, 39.15], [0.35, 6.09, 36.69], [9.54, 3.0, 36.81], [1.38, 4.03, 34.43], [8.53, 5.06, 34.43], [0.35, 6.1, 32.13], [9.53, 2.98, 32.18], [1.36, 4.05, 29.96], [8.45, 5.02, 29.86], [0.41, 6.08, 27.86], [9.51, 2.89, 27.79], [3.42, 10.2, 39.15], [0.35, 0.95, 39.15], [2.39, 1.97, 36.69], [1.37, 9.17, 36.81], [3.42, 10.2, 34.43], [0.35, 0.95, 34.43], [2.41, 2.0, 32.15], [1.38, 9.19, 32.2], [3.41, 10.18, 29.85], [0.35, 0.87, 29.89], [2.36, 2.16, 27.78], [1.42, 9.24, 27.44], [9.55, 8.14, 39.15], [6.48, 9.17, 39.15], [8.52, 10.2, 36.69], [7.5, 7.12, 36.81], [9.55, 8.14, 34.43], [6.48, 9.17, 34.43], [8.51, 10.17, 32.16], [7.51, 7.1, 32.18], [9.56, 8.14, 29.88], [6.45, 9.11, 29.87], [8.45, 9.98, 27.62], [7.56, 6.91, 27.45]], "largest_force_eV_per_A": 0.044}, "notes_on_the_results": {"warnings": ["The joined cell has rearranged, moving an atom of O in SrCO₃ by 1.2 Å, and another search could end elsewhere."]}, "run_times": ["structure search with the learned potential PET-MAD and D3 (220 atoms): 756 s on 16 vCPUs (AMD EPYC).", "r²SCAN+rVV10 potentials and edges of a bulk crystal in our DFT code (20 atoms): 7 s on 16 vCPUs (AMD EPYC).", "HSE06 band edges of a bulk crystal in our DFT code (20 atoms): 9 s on 16 vCPUs (AMD EPYC).", "r²SCAN+rVV10 relaxation of a slab in our DFT code, 5 runs (60 to 220 atoms): 96 to 2,318 s each on 16 vCPUs (AMD EPYC, Intel Xeon).", "r²SCAN+rVV10 single point of a slab in our DFT code, 2 runs (220 atoms): 533 to 583 s each on 60 vCPUs (Intel Xeon).", "r²SCAN+rVV10 single point of a slab in our DFT code, 3 runs (60 to 160 atoms): 79 to 202 s each on 16 vCPUs (AMD EPYC, Intel Xeon)."]}